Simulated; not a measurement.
{"formula": "Mg2NbBO6", "space_group": "Pnma", "property": "orbital make-up of the electronic states", "method": {"name": "r²SCAN, with Löwdin's projections of the states", "program": "our DFT code", "known_error": "In our tests on 61 crystals, our DFT code and VASP agreed within 0.05 eV on a centre and 1 point on a share nine times in ten, but another choice of orbitals often changes a share by 10 to 60% of itself, and typically moves a centre by 0.1 eV, or by 0.3 for an early metal's d and 0.7 for a metal's p."}, "notes": ["Our DFT code projects the states on free atoms' orbitals, made orthogonal by Löwdin's method, and our own script averages over energy, so counts and shares are approximate.", "A shell's centre is the mean energy of the middle 80% of its filled states, over all its element's atoms, and its marks are the means around their 10% and 90% points. Its count includes its share of the bonds, so a formally empty shell has one too.", "What a shell has below the lowest energy that is counted, as in the 2s bands of N, O and F, is left out, so its count can be short.", "Energies are from the valence-band top, and states are counted down to −12 eV. A shell may have gaps between its marks, so its centre is a mean and needn't be a level. Weight in a distant band can pull a mark far out, and the centre too.", "The shares of the highest filled and the lowest empty state are means over any states that are degenerate with them. Those within 0.3 eV can differ, since a flatter band nearby can outweigh that state.", "The rest of the states lies in shells that aren't named, such as most elements' outer s, or in no orbital, as between the atoms. Most metals' empty p shells aren't projected on, so their neighbours' counts and shares take in part of that weight.", "The remaining notes are on the crystal's structure and ground state.", "In a wide-gap oxide of Ti, V, Nb, Ta, Mo or W, the gap in r²SCAN is typically 0 to 15% below the measured edge of absorption, by our tests."], "structure": {"cell": {"a": 10.1, "b": 8.736, "c": 4.496}, "sites": [["Mg", "8d", 0.1361, 0.0675, 0.0253], ["Nb", "4c", 0.419, 0.25, 0.0256], ["B", "4c", 0.2248, 0.25, 0.5954], ["O", "4c", 0.0821, 0.25, 0.7193], ["O", "4c", 0.2251, 0.25, 0.2757], ["O", "8d", 0.0389, 0.5859, 0.7584], ["O", "8d", 0.2096, 0.6169, 0.2431]], "relaxed_in": "r²SCAN", "starting_structure": "a guess, made by putting other elements into another crystal's structure, and relaxing or resizing it with learned potentials"}, "values": {"filled_shells": {"Nb 4d": {"electrons_per_atom": 2.5, "centre_eV": -3.3, "lower_mark_eV": -5.3, "upper_mark_eV": -1.4}, "B 2p": {"electrons_per_atom": 1.0, "centre_eV": -4.65, "lower_mark_eV": -5.6, "upper_mark_eV": -2.6}, "O 2p": {"electrons_per_atom": 5.1, "centre_eV": -2.26, "lower_mark_eV": -5.2, "upper_mark_eV": -0.4}}, "shares_within_0.3_eV_of_the_valence_band_top_percent": {"O 2p": 97, "Nb 4d": 1, "the rest": 2}, "shares_within_0.3_eV_of_the_conduction_band_bottom_percent": {"Nb 4d": 73, "O 2p": 20, "B 2p": 1, "the rest": 6}, "shares_of_the_highest_filled_state_percent": {"O 2p": 98, "Nb 4d": 1, "the rest": 1}, "shares_of_the_lowest_empty_state_percent": {"Nb 4d": 72, "O 2p": 20, "B 2p": 2, "the rest": 6}}, "ground_state": {"method": "r²SCAN", "program": "our DFT code", "energy_above_hull_meV_per_atom": 1, "magnetic_order": "none"}, "run_times": {"this_property": ["Our DFT code, r²SCAN single point with density of states (40 atoms, 54 k-points, 546-point k-mesh for the density of states): 56 s on 16 vCPUs (AMD EPYC)."]}}